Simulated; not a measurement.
{"material": "Fm-3m PrN(100) on R-3m GaGeTe(0001)", "family": "junctions of semiconductors and insulators", "design": {"substrate": "GaGeTe", "film": "PrN", "fit": 1}, "method": "One abrupt interface between two stoichiometric slabs in vacuum, at 0 K, with the film strained to the substrate. Indices are on the axes of each space group's standard setting. Each crystal was relaxed beforehand in r²SCAN+rVV10 in VASP. The learned potential PET-MAD ranked its faces and endings, and with D3 chose the arrangement, and but for magnetic metals and some other magnets set the film's thinning and inner displacements and each slab's far face, which DFT holds as they are. r²SCAN+rVV10 in our DFT code (PAW, 480 eV, dipole correction) relaxed up to 6 Å on each side of the interface, and the same atoms of each slab alone, for up to three pairs of endings. The values are those of the pair with the highest work of separation less the cost of its two cuts, which is the potential's less what the bare slabs gain in DFT. Band edges are those of the unstrained bulk crystals in HSE06, plus any spin–orbit shift from r²SCAN in VASP, lined up by the atoms' potentials in each slab's middle, and followed to the interface along any field there.", "check_against_measurements": {"summary": "The valence offsets were compared with published measurements on 103 pairs, whatever face was measured, and the conduction offsets on 40, many of them derived from measured gaps. They were 0.91 and 0.93 eV off (root mean square). Half of the valence offsets were within 0.38 eV, but 19 missed by over 1 eV, and the worst by 3.9 eV. Sorted afterwards, those with a face that is said to be made neutral by a partly filled plane, or with a warning of a field, did no better than predicting no change, and those with a gap of over 6 eV were about 1.2 eV off. The work and the dipole are unchecked. About a fifth of the library was added after this comparison: most of its magnets, ordered alloys and semimetals, every crystal of over 24 atoms, and those with Pr, Nd or a noble gas.", "properties": {"valence offset": {"bar": "missed, with a mean error in a change of 0.92 eV, against a bar of 0.35 and 1.76 for predicting no change", "least_change_taken_as_resolved": "0.95 eV"}, "conduction offset": {"bar": "missed, with a mean error in a change of 0.70 eV, against a bar of 0.35 and 1.42 for predicting no change", "least_change_taken_as_resolved": "0.95 eV"}}}, "known_limit": "Our DFT code often warns that a k-mesh, which is shifted off Γ, lacks the crystal's symmetry. For 107 bulk crystals with that warning, the HSE06 gaps were within 0.1 eV of VASP's. Its effect on the slabs is untested.", "warnings": ["Spin–orbit coupling may close or invert GaGeTe's gap, which these edges don't allow for, so they may be out by a few tenths of an eV.", "The 4f electrons of Pr are held in the core, as for a trivalent atom, by pslibrary's PAW files with an added f projector that was set by agreement with VASP.", "In real PrN, 4f levels can lie inside this gap, which may then be narrower, and neither code has them.", "Nothing tests how far the two crystals would react in time, or whether this interface could be grown. Other faces, endings or oxygen contents can give very different values."], "caution": "Some of these results are doubtful; see the notes after them.", "substrate": {"formula": "GaGeTe", "space_group": "R-3m", "lattice_lengths_A": [4.054, 4.054, 35.182], "face": "(0001)", "cells_in_the_ending": 1, "outer_planes_before_relaxing": "Te, Ga at 1.3 Å", "on_the_relaxed_bare_face": "each element's outermost atom lies at a depth of 0.0 Å for Te, 1.3 Å for Ga and 3.7 Å for Ge", "hse06_gap_eV": 0.8, "r2scan_rvv10_gap_without_spin_orbit_coupling_eV": 0.51, "spin_orbit_coupling_included": true, "bare_ionisation_energy_eV": 4.62, "bare_electron_affinity_eV": 3.82}, "film": {"formula": "PrN", "space_group": "Fm-3m", "lattice_lengths_A": [5.202, 5.202, 5.202], "face": "(100)", "cells_in_the_ending": 1, "outer_planes_before_relaxing": "PrN, PrN at 2.6 Å", "on_the_relaxed_bare_face": "each element's outermost atom lies at a depth of 0.0 Å for Pr and 0.1 Å for N", "note": "The lattice lengths are the unstrained crystal's, and the bare levels the strained film's.", "hse06_gap_eV": 0.42, "r2scan_rvv10_gap_without_spin_orbit_coupling_eV": 0.06, "spin_orbit_coupling_included": true, "bare_ionisation_energy_eV": 2.79, "bare_electron_affinity_eV": 2.37}, "fit": "8 cells of PrN(100) on 7 of GaGeTe(0001), with [01-1] along [10-10], in 99.6 Å² and 228 atoms; the film is strained by −3.6% and −4.6% in the plane and +2.7% along its normal", "values": {"valence_offset_eV": 0.59, "conduction_offset_eV": 0.21, "work_of_separation_J_per_m2": 0.53, "shortest_distance_across_A": 3.44, "interface_dipole_eV": -1.24, "alignment": "staggered (type II), with the lower conduction edge in GaGeTe and the higher valence edge in PrN"}, "standard_errors": {"valence_offset_eV": 0.2, "conduction_offset_eV": 0.2, "interface_dipole_eV": 0.2}, "definitions": {"valence_offset_eV": "The film's valence edge less the substrate's.", "conduction_offset_eV": "The film's conduction edge less the substrate's.", "work_of_separation_J_per_m2": "The energy to part the interface into two relaxed slabs, with the film still strained.", "shortest_distance_across_A": "The shortest distance between an atom of the substrate and one of the film.", "interface_dipole_eV": "How far joining raises the film's levels against the substrate's, from where a common vacuum level puts them.", "standard_errors": "Rough allowances for tied endings, a field in a slab, charge in r²SCAN's bands or a semimetal's gap on the k-mesh. They aren't statistical, and leave out the method's own error."}, "search": ["the learned potential PET-MAD, with D3's dispersion, relaxed 32 placings, and has a work of separation of 0.78 J/m² for this one", "GaGeTe ends, before relaxing and in one cell of its face, in Te, Ga at 1.3 Å", "PrN ends, before relaxing and in one cell of its face, in PrN, PrN at 2.6 Å", "the potential has no spin, and was given La in place of Pr"], "other_endings": [], "bonding": "shortest distance across 3.44 Å (Pr–Te, the film's atom first); contacts within 1.17 times their covalent radii and 0.7 Å of both atoms' shortest: Pr–Te 9.0 per nm² at 3.44–3.91 Å", "structure": {"cell_A": [[0.0, 7.022, 0.0], [-14.189, -3.511, 0.0], [0.0, 0.0, 60.48]], "symbols": "Te Ga Ge Ge Ga Te Te Ga Ge Ge Ga Te Te Ga Ge Ge Ga Te Te Ga Ge Ge Ga Te Te Ga Ge Ge Ga Te Te Ga Ge Ge Ga Te Te Ga Ge Ge Ga Te Te Ga Ge Ge Ga Te Te Ga Ge Ge Ga Te Te Ga Ge Ge Ga Te Te Ga Ge Ge Ga Te Te Ga Ge Ge Ga Te Te Ga Ge Ge Ga Te Te Ga Ge Ge Ga Te Pr N Pr N Pr N Pr N Pr N Pr N Pr N Pr N Pr N Pr N Pr N Pr N Pr N Pr N Pr N Pr N Pr N Pr N Pr N Pr N Pr N Pr N Pr N Pr N Pr N Pr N Pr N Pr N Pr N Pr N Pr N Pr N Pr N Pr N Pr N Pr N Pr N Pr N Pr N Pr N Pr N Pr N Pr N Pr N Pr N Pr N Pr N Pr N Pr N Pr N Pr N Pr N Pr N Pr N Pr N Pr N Pr N Pr N Pr N Pr N Pr N Pr N Pr N Pr N Pr N Pr N Pr N Pr N Pr N Pr N Pr N Pr N", "substrate_atoms": 84, "positions_from_the_learned_potential_A": [[-12.15, 0.0, 7.86], [-10.13, 1.17, 9.11], [-10.13, 1.17, 11.54], [-12.16, 2.34, 12.35], [-12.16, 2.34, 14.77], [-10.13, 3.51, 16.03], [-12.16, 2.34, 19.6], [-0.0, 7.02, 20.86], [-10.13, 3.51, 23.28], [-10.13, 1.17, 24.08], [-10.11, 1.16, 26.51], [-12.15, 2.34, 27.78], [-8.1, 0.0, 7.86], [-6.07, 1.17, 9.11], [-6.08, 1.17, 11.54], [-8.11, 2.34, 12.35], [-8.11, 2.34, 14.77], [-6.08, 3.51, 16.03], [-8.11, 2.34, 19.6], [-10.13, 3.51, 20.86], [-6.08, 3.51, 23.28], [-6.08, 1.17, 24.08], [-6.06, 1.17, 26.51], [-8.1, 2.34, 27.82], [-10.13, 3.51, 7.86], [-8.1, 4.68, 9.11], [-8.11, 4.68, 11.54], [-10.13, -1.17, 12.35], [-10.13, -1.17, 14.77], [-8.11, -0.0, 16.03], [-10.13, -1.17, 19.6], [-12.16, -0.0, 20.86], [-8.11, -0.0, 23.28], [-8.11, 4.68, 24.08], [-8.14, 4.67, 26.51], [-10.15, -1.17, 27.82], [-4.05, 0.0, 7.86], [-2.02, 1.17, 9.11], [-2.03, 1.17, 11.54], [-4.05, 2.34, 12.35], [-4.05, 2.34, 14.77], [-2.03, 3.51, 16.03], [-4.05, 2.34, 19.6], [-6.08, 3.51, 20.86], [-2.03, 3.51, 23.28], [-2.03, 1.17, 24.08], [-2.04, 1.17, 26.51], [-4.05, 2.35, 27.86], [-6.07, 3.51, 7.86], [-4.05, 4.68, 9.11], [-4.05, 4.68, 11.54], [-6.08, -1.17, 12.35], [-6.08, -1.17, 14.77], [-4.05, -0.0, 16.03], [-6.08, -1.17, 19.6], [-8.11, -0.0, 20.86], [-4.05, -0.0, 23.28], [-4.06, 4.68, 24.08], [-4.07, 4.67, 26.51], [-6.1, -1.17, 27.78], [-14.18, -3.51, 7.86], [-12.16, -2.34, 9.11], [-12.16, -2.34, 11.54], [-14.19, -1.17, 12.35], [-0.0, 2.34, 14.77], [-12.16, -0.0, 16.03], [-14.19, -1.17, 19.6], [-2.03, 3.51, 20.86], [-12.16, -0.0, 23.28], [-12.17, -2.34, 24.08], [-12.19, -2.34, 26.51], [-0.01, 2.35, 27.85], [-2.02, 3.51, 7.86], [-14.18, 1.17, 9.11], [-14.19, 1.17, 11.54], [-2.03, 5.85, 12.35], [-2.03, 5.85, 14.77], [-0.0, 7.02, 16.03], [-2.03, 5.85, 19.6], [-4.05, -0.0, 20.86], [-0.0, 7.02, 23.28], [-0.0, 4.68, 24.08], [-14.18, 1.16, 26.51], [-2.03, 5.84, 27.78], [-9.17, 2.41, 52.62], [-10.94, 4.16, 52.46], [-10.94, 4.16, 49.95], [-9.17, 2.41, 50.07], [-12.71, -1.1, 47.25], [-10.94, 4.16, 47.25], [-10.94, 4.16, 44.58], [-9.17, -1.1, 44.58], [-9.17, 2.41, 41.91], [-10.94, 4.16, 41.91], [-10.94, 4.16, 39.24], [-12.71, 2.41, 39.24], [-9.17, 2.41, 36.57], [-10.94, 4.16, 36.57], [-10.95, 4.16, 33.87], [-9.16, 2.41, 33.85], [-9.18, 2.41, 31.15], [-10.95, 4.15, 31.41], [-9.17, -1.1, 52.62], [-10.94, 0.65, 52.46], [-10.94, 0.65, 49.95], [-9.17, -1.1, 50.07], [-12.71, 2.41, 47.25], [-10.94, 0.65, 47.25], [-10.94, 0.65, 44.58], [-9.17, 2.41, 44.58], [-9.17, -1.1, 41.91], [-10.94, 0.65, 41.91], [-10.94, 0.65, 39.24], [-12.71, -1.1, 39.24], [-9.17, -1.1, 36.57], [-10.94, 0.65, 36.57], [-10.95, 0.65, 33.87], [-9.17, -1.1, 33.82], [-9.16, -1.1, 31.16], [-10.95, 0.65, 31.41], [-12.71, 2.41, 52.62], [-0.3, 0.65, 52.46], [-0.3, 0.65, 49.95], [-12.71, 2.41, 50.07], [-2.07, 2.41, 47.25], [-0.3, 0.65, 47.25], [-0.3, 0.65, 44.58], [-12.71, -1.1, 44.58], [-12.71, 2.41, 41.91], [-0.3, 0.65, 41.91], [-0.3, 0.65, 39.24], [-2.07, 5.92, 39.24], [-12.71, 2.41, 36.57], [-0.3, 0.65, 36.57], [-0.3, 0.66, 33.86], [-12.72, 2.41, 33.87], [-12.72, 2.4, 31.15], [-0.3, 0.67, 31.4], [-12.71, -1.1, 52.62], [-0.3, 4.16, 52.46], [-0.3, 4.16, 49.95], [-12.71, -1.1, 50.07], [-2.07, 5.92, 47.25], [-0.3, 4.16, 47.25], [-0.3, 4.16, 44.58], [-12.71, 2.41, 44.58], [-12.71, -1.1, 41.91], [-0.3, 4.16, 41.91], [-0.3, 4.16, 39.24], [-2.07, 2.41, 39.24], [-12.71, -1.1, 36.57], [-0.3, 4.16, 36.57], [-0.3, 4.15, 33.86], [-12.71, -1.1, 33.86], [-12.71, -1.11, 31.1], [-0.3, 4.14, 31.4], [-2.07, 5.92, 52.62], [-3.85, 0.65, 52.46], [-3.85, 0.65, 49.95], [-2.07, 5.92, 50.07], [-5.62, 2.41, 47.25], [-3.85, 0.65, 47.25], [-3.85, 0.65, 44.58], [-2.07, 2.41, 44.58], [-2.07, 5.92, 41.91], [-3.85, 0.65, 41.91], [-3.85, 0.65, 39.24], [-5.62, -1.1, 39.24], [-2.07, 5.92, 36.57], [-3.85, 0.65, 36.57], [-3.84, 0.66, 33.86], [-2.07, 5.92, 33.86], [-2.07, 5.91, 31.18], [-3.84, 0.66, 31.4], [-2.07, 2.41, 52.62], [-3.85, 4.16, 52.46], [-3.85, 4.16, 49.95], [-2.07, 2.41, 50.07], [-5.62, -1.1, 47.25], [-3.85, 4.16, 47.25], [-3.85, 4.16, 44.58], [-2.07, 5.92, 44.58], [-2.07, 2.41, 41.91], [-3.85, 4.16, 41.91], [-3.85, 4.16, 39.24], [-5.62, 2.41, 39.24], [-2.07, 2.41, 36.57], [-3.85, 4.16, 36.57], [-3.85, 4.15, 33.86], [-2.07, 2.41, 33.88], [-2.07, 2.4, 31.06], [-3.84, 4.15, 31.4], [-5.62, -1.1, 52.62], [-7.39, 0.65, 52.46], [-7.39, 0.65, 49.95], [-5.62, -1.1, 50.07], [-9.17, 2.41, 47.25], [-7.39, 0.65, 47.25], [-7.39, 0.65, 44.58], [-5.62, 2.41, 44.58], [-5.62, -1.1, 41.91], [-7.39, 0.65, 41.91], [-7.39, 0.65, 39.24], [-9.17, -1.1, 39.24], [-5.62, -1.1, 36.57], [-7.39, 0.65, 36.57], [-7.39, 0.65, 33.87], [-5.62, -1.1, 33.88], [-5.61, -1.11, 31.15], [-7.39, 0.65, 31.41], [-5.62, 2.41, 52.62], [-7.39, 4.16, 52.46], [-7.39, 4.16, 49.95], [-5.62, 2.41, 50.07], [-9.17, -1.1, 47.25], [-7.39, 4.16, 47.25], [-7.39, 4.16, 44.58], [-5.62, -1.1, 44.58], [-5.62, 2.41, 41.91], [-7.39, 4.16, 41.91], [-7.39, 4.16, 39.24], [-9.17, 2.41, 39.24], [-5.62, 2.41, 36.57], [-7.39, 4.16, 36.57], [-7.39, 4.16, 33.87], [-5.62, 2.41, 33.82], [-5.63, 2.4, 31.12], [-7.39, 4.16, 31.41]], "relaxed_positions_A": [[-12.15, 0.0, 7.86], [-10.13, 1.17, 9.11], [-10.13, 1.17, 11.54], [-12.16, 2.34, 12.35], [-12.16, 2.34, 14.77], [-10.13, 3.51, 16.03], [-12.16, 2.34, 19.6], [0.0, 7.02, 20.86], [-10.13, 3.51, 23.28], [-10.13, 1.17, 24.08], [-10.11, 1.16, 26.51], [-12.16, 2.33, 27.77], [-8.1, 0.0, 7.86], [-6.07, 1.17, 9.11], [-6.08, 1.17, 11.54], [-8.11, 2.34, 12.35], [-8.11, 2.34, 14.77], [-6.08, 3.51, 16.03], [-8.11, 2.34, 19.6], [-10.13, 3.51, 20.86], [-6.08, 3.51, 23.28], [-6.08, 1.17, 24.09], [-6.06, 1.17, 26.52], [-8.1, 2.34, 27.8], [-10.13, 3.51, 7.86], [-8.1, 4.68, 9.11], [-8.11, 4.68, 11.54], [-10.13, -1.17, 12.35], [-10.13, -1.17, 14.77], [-8.11, 0.0, 16.03], [-10.13, -1.17, 19.6], [-12.16, 0.0, 20.86], [-8.11, 0.0, 23.28], [-8.11, 4.68, 24.08], [-8.13, 4.66, 26.51], [-10.14, -1.17, 27.8], [-4.05, 0.0, 7.86], [-2.02, 1.17, 9.11], [-2.03, 1.17, 11.54], [-4.05, 2.34, 12.35], [-4.05, 2.34, 14.77], [-2.03, 3.51, 16.03], [-4.05, 2.34, 19.6], [-6.08, 3.51, 20.86], [-2.03, 3.51, 23.28], [-2.03, 1.17, 24.09], [-2.03, 1.17, 26.53], [-4.05, 2.36, 27.84], [-6.07, 3.51, 7.86], [-4.05, 4.68, 9.11], [-4.05, 4.68, 11.54], [-6.08, -1.17, 12.35], [-6.08, -1.17, 14.77], [-4.05, 0.0, 16.03], [-6.08, -1.17, 19.6], [-8.11, 0.0, 20.86], [-4.05, 0.0, 23.28], [-4.05, 4.68, 24.08], [-4.06, 4.66, 26.51], [-6.09, -1.18, 27.77], [-14.18, -3.51, 7.86], [-12.16, -2.34, 9.11], [-12.16, -2.34, 11.54], [-14.19, -1.17, 12.35], [0.0, 2.34, 14.77], [-12.16, 0.0, 16.03], [-14.19, -1.17, 19.6], [-2.03, 3.51, 20.86], [-12.16, 0.0, 23.28], [-12.16, -2.34, 24.09], [-12.18, -2.35, 26.52], [-0.0, 2.35, 27.83], [-2.02, 3.51, 7.86], [-14.18, 1.17, 9.11], [-14.19, 1.17, 11.54], [-2.03, 5.85, 12.35], [-2.03, 5.85, 14.77], [0.0, 7.02, 16.03], [-2.03, 5.85, 19.6], [-4.05, 0.0, 20.86], [0.0, 7.02, 23.28], [0.0, 4.68, 24.08], [-14.18, 1.15, 26.51], [-2.03, 5.83, 27.76], [-9.17, 2.4, 52.57], [-10.94, 4.15, 52.41], [-10.94, 4.16, 49.9], [-9.17, 2.41, 50.02], [-12.72, -1.11, 47.2], [-10.94, 4.16, 47.2], [-10.94, 4.16, 44.53], [-9.17, -1.11, 44.53], [-9.17, 2.4, 41.86], [-10.94, 4.16, 41.86], [-10.94, 4.16, 39.18], [-12.72, 2.4, 39.18], [-9.17, 2.4, 36.51], [-10.94, 4.16, 36.51], [-10.94, 4.16, 33.83], [-9.17, 2.4, 33.83], [-9.17, 2.4, 31.18], [-10.94, 4.15, 31.39], [-9.17, -1.11, 52.57], [-10.94, 0.64, 52.41], [-10.94, 0.65, 49.9], [-9.17, -1.11, 50.02], [-12.72, 2.4, 47.2], [-10.94, 0.65, 47.2], [-10.94, 0.65, 44.53], [-9.17, 2.4, 44.53], [-9.17, -1.11, 41.86], [-10.94, 0.65, 41.86], [-10.94, 0.65, 39.18], [-12.72, -1.11, 39.18], [-9.17, -1.11, 36.51], [-10.94, 0.65, 36.51], [-10.94, 0.65, 33.84], [-9.17, -1.11, 33.83], [-9.17, -1.11, 31.18], [-10.94, 0.65, 31.39], [-12.71, 2.4, 52.57], [-0.3, 0.64, 52.41], [-0.3, 0.65, 49.9], [-12.71, 2.41, 50.02], [-2.07, 2.4, 47.2], [-0.3, 0.65, 47.2], [-0.3, 0.65, 44.53], [-12.72, -1.11, 44.53], [-12.72, 2.4, 41.86], [-0.3, 0.65, 41.86], [-0.3, 0.65, 39.18], [-2.07, 5.91, 39.18], [-12.72, 2.4, 36.51], [-0.3, 0.65, 36.51], [-0.3, 0.65, 33.83], [-12.71, 2.4, 33.84], [-12.71, 2.4, 31.19], [-0.3, 0.65, 31.39], [-12.71, -1.11, 52.57], [-0.3, 4.15, 52.41], [-0.3, 4.16, 49.9], [-12.71, -1.11, 50.02], [-2.07, 5.91, 47.2], [-0.3, 4.16, 47.2], [-0.3, 4.16, 44.53], [-12.72, 2.4, 44.53], [-12.72, -1.11, 41.86], [-0.3, 4.16, 41.86], [-0.3, 4.16, 39.18], [-2.07, 2.4, 39.18], [-12.72, -1.11, 36.51], [-0.3, 4.16, 36.51], [-0.3, 4.15, 33.83], [-12.72, -1.11, 33.82], [-12.72, -1.11, 31.17], [-0.3, 4.15, 31.39], [-2.07, 5.91, 52.57], [-3.85, 0.64, 52.41], [-3.85, 0.65, 49.9], [-2.07, 5.92, 50.02], [-5.62, 2.4, 47.2], [-3.85, 0.65, 47.2], [-3.85, 0.65, 44.53], [-2.07, 2.4, 44.53], [-2.07, 5.91, 41.86], [-3.85, 0.65, 41.86], [-3.85, 0.65, 39.18], [-5.62, -1.11, 39.18], [-2.07, 5.91, 36.51], [-3.85, 0.65, 36.51], [-3.85, 0.65, 33.83], [-2.07, 5.91, 33.84], [-2.07, 5.91, 31.2], [-3.85, 0.64, 31.39], [-2.07, 2.4, 52.57], [-3.85, 4.15, 52.41], [-3.85, 4.16, 49.9], [-2.07, 2.41, 50.02], [-5.62, -1.11, 47.2], [-3.85, 4.16, 47.2], [-3.85, 4.16, 44.53], [-2.07, 5.91, 44.53], [-2.07, 2.4, 41.86], [-3.85, 4.16, 41.86], [-3.85, 4.16, 39.18], [-5.62, 2.4, 39.18], [-2.07, 2.4, 36.51], [-3.85, 4.16, 36.51], [-3.85, 4.15, 33.84], [-2.07, 2.4, 33.83], [-2.07, 2.4, 31.15], [-3.85, 4.16, 31.39], [-5.62, -1.11, 52.57], [-7.39, 0.64, 52.41], [-7.4, 0.65, 49.9], [-5.62, -1.11, 50.02], [-9.17, 2.4, 47.2], [-7.39, 0.65, 47.2], [-7.39, 0.65, 44.53], [-5.62, 2.4, 44.53], [-5.62, -1.11, 41.86], [-7.39, 0.65, 41.86], [-7.39, 0.65, 39.18], [-9.17, -1.11, 39.18], [-5.62, -1.11, 36.51], [-7.39, 0.65, 36.51], [-7.39, 0.65, 33.84], [-5.62, -1.11, 33.84], [-5.62, -1.11, 31.2], [-7.39, 0.64, 31.39], [-5.62, 2.4, 52.57], [-7.39, 4.15, 52.41], [-7.4, 4.16, 49.9], [-5.62, 2.41, 50.02], [-9.17, -1.11, 47.2], [-7.39, 4.16, 47.2], [-7.39, 4.16, 44.53], [-5.62, -1.11, 44.53], [-5.62, 2.4, 41.86], [-7.39, 4.16, 41.86], [-7.39, 4.16, 39.18], [-9.17, 2.4, 39.18], [-5.62, 2.4, 36.51], [-7.39, 4.16, 36.51], [-7.39, 4.16, 33.84], [-5.62, 2.4, 33.82], [-5.62, 2.4, 31.16], [-7.39, 4.16, 31.39]], "largest_force_eV_per_A": 0.054}, "notes_on_the_results": {"warnings": ["The slab of PrN carries a field, by which its levels are put 0.24 eV higher at the interface than in its middle. The values are less sure for that.", "In the slab of PrN, the elements' potentials have shifted from the bulk's by amounts that differ by 0.28 eV, and their mean places its edges.", "r²SCAN all but closes PrN's gap, so its edges are less sure.", "In r²SCAN's narrower gaps the two crystals' bands overlap, so charge that passes between them may make the offsets too small."]}, "run_times": ["structure search with the learned potential PET-MAD and D3 (228 atoms): 158 s on 16 vCPUs (Intel Xeon).", "r²SCAN+rVV10 potentials and edges of a bulk crystal in our DFT code, 2 runs (2 to 6 atoms): 4 to 5 s each on 16 vCPUs (AMD EPYC).", "HSE06 band edges of a bulk crystal in our DFT code (6 atoms): 15 s on 16 vCPUs (AMD EPYC).", "HSE06 band edges of a bulk crystal in our DFT code (2 atoms): 28 s on 16 vCPUs (AMD EPYC).", "r²SCAN+rVV10 relaxation of a slab in our DFT code (228 atoms): 849 s on 60 vCPUs (Intel Xeon).", "r²SCAN+rVV10 single point of a slab in our DFT code (228 atoms): 309 s on 60 vCPUs (Intel Xeon).", "r²SCAN+rVV10 relaxation of a slab in our DFT code, 2 runs (84 to 144 atoms): 211 to 762 s each on 16 vCPUs (Intel Xeon).", "r²SCAN+rVV10 single point of a slab in our DFT code, 2 runs (84 to 144 atoms): 74 to 154 s each on 16 vCPUs (Intel Xeon)."]}